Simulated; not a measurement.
{"material": "P6₃/mmc Tc(10-10) on Fd-3m ZnGa₂O₄(100)", "family": "metals on semiconductors and insulators", "design": {"substrate": "ZnGa2O4", "film": "Tc", "fit": 1}, "method": "One abrupt interface between two stoichiometric slabs in vacuum, at 0 K, with the film strained to the substrate. Indices are on the axes of each space group's standard setting. Each crystal was relaxed beforehand in r²SCAN+rVV10 in VASP. The learned potential PET-MAD ranked its faces and endings, and with D3 chose the arrangement, and but for magnetic metals and some other magnets set the film's thinning and inner displacements and each slab's far face, which DFT holds as they are. r²SCAN+rVV10 in our DFT code (PAW, 480 eV, dipole correction) relaxed up to 6 Å on each side of the interface, and the same atoms of each slab alone, for up to three pairs of endings. The values are those of the pair with the highest work of separation less the cost of its two cuts, which is the potential's less what the bare slabs gain in DFT. That pair's bare substrate is then looked up in a table, made once beforehand, of the slabs that this library's calculations relaxed for the same cut of that face. The lowest in the same cell and on the same k-mesh is taken, unless one on another mesh, or in a smaller cell that tiles this one, is clearly lower. Any with more paired anions is passed over. The table's slab is run as it stands, in this cell and on this k-mesh, and here it's 0.52 J/m² lower than the search's own. So the work of separation, the substrate's bare levels and the dipole are that slab's. The bare film is the search's own, and may not be its lowest. The field that carries the joined cell's band edges to the interface is still fitted with the search's own slab. Band edges are those of the unstrained bulk crystals in HSE06, plus any spin–orbit shift, lined up by the atoms' potentials in each slab's middle, and followed to the interface along any field there. The spin–orbit shifts of ZnGa₂O₄ are from r²SCAN in VASP. For ZnGa₂O₄, VASP's first run ended with a residual of over 0.02 in its density, so the shifts are a second's, which left the kinetic energy's density unmixed.", "check_against_measurements": {"summary": "The barriers were compared with published measurements on 249 pairs, whatever face was measured and with a pair's two barriers related by its measured gap, and were 0.45 eV off for electrons and 0.53 for holes (root mean square), with the largest misses on wide gaps. Their differences between two substrates under one metal beat predicting none, though for electrons only narrowly without the gaps of over 5 eV, but those between two metals on one substrate didn't: they were 0.44 eV off against 0.38, though 70% of those measured at 0.2 eV or more had the right sign. The works were compared with those of 62 pairs, mostly from liquid drops on ceramics or glass and then raised by 28% (the median by which the solid metals' calculated surface energies exceed their liquids' measured surface tensions), and were 0.76 J/m² too high on average, most of all on nitrides, SiC and diamond, and their differences were worse than predicting none (1.04 against 0.54 J/m²). The dipole is unchecked. Where two metals' barriers were calculated to differ by 0.65 eV or more, the measured difference was typically a third of that, so a ranking of metals is the calculation's, and may not hold in real contacts. The 25 electron barriers that were calculated at 0.6 eV or less, with 1.5 eV or more for holes, were 0.5 eV too low on average. About a fifth of the library was added after this comparison: most of its magnets, ordered alloys and semimetals, every crystal of over 24 atoms, and those with Pr, Nd or a noble gas. Eleven electron barriers with those metals, seven of them Cr's, were then 0.77 eV off, or 0.43 without Cr on BN, which was 2.2 eV too low. Three more were stopped unfinished.", "properties": {"electron barrier": {"bar": "missed, with an error in a change of substrate of 0.63 eV, against a bar of 0.40 and 1.31 for predicting no change", "least_change_taken_as_resolved": "0.65 eV"}, "hole barrier": {"bar": "missed, with an error in a change of substrate of 0.80 eV, against a bar of 0.40 and 1.71 for predicting no change", "least_change_taken_as_resolved": "0.8 eV"}}, "failed": {"a barrier's change between two metals on one substrate": "an error of 0.44 eV, against a bar of 0.40 and 0.38 for predicting no change", "work of separation": "an error in a change of 1.04 J/m², against a bar of 0.45 and 0.54 for predicting no change"}}, "known_limit": "Against measurements of liquid metals on crystals with a gap, this method's works of separation did worse than predicting no change. They are those of ideal, clean faces, and can be many times the measured ones, above all on diamond, SiC and nitrides. Our DFT code often warns that a k-mesh, which is shifted off Γ, lacks the crystal's symmetry. For 107 bulk crystals with that warning, the HSE06 gaps were within 0.1 eV of VASP's. Its effect on the slabs is untested.", "warnings": ["Nothing tests how far the two crystals would react in time, or whether this interface could be grown. Other faces, endings or oxygen contents can give very different values."], "caution": "Some of these results are doubtful; see the notes after them.", "substrate": {"formula": "ZnGa2O4", "space_group": "Fd-3m", "lattice_lengths_A": [8.322, 8.322, 8.322], "face": "(100)", "cells_in_the_ending": 1, "outer_planes_before_relaxing": "GaO₂, Zn at 1.1 Å, Ga₂O₄ at 2.2 Å (the cut goes through a plane of Ga₂O₄, and leaves it partly filled, with GaO₂)", "on_the_relaxed_bare_face": "each element's outermost atom lies at a depth of 0.0 Å for O, 1.1 Å for Ga and 1.4 Å for Zn", "hse06_gap_eV": 4.41, "r2scan_rvv10_gap_without_spin_orbit_coupling_eV": 3.2, "spin_orbit_coupling_included": true, "bare_ionisation_energy_eV": 8.93, "bare_electron_affinity_eV": 4.51}, "film": {"formula": "Tc", "space_group": "P6_3/mmc", "lattice_lengths_A": [2.733, 2.733, 4.377], "face": "(10-10)", "cells_in_the_ending": 1, "outer_planes_before_relaxing": "Tc, Tc at 0.8 Å, Tc at 2.4 Å", "note": "The lattice lengths are the unstrained crystal's, and the bare levels the strained film's.", "bare_work_function_eV": 4.64}, "fit": "6 cells of Tc(10-10) on 2 of ZnGa₂O₄(100), with [1-210] along [001], in 69.3 Å² and 186 atoms; the film is strained by +1.5% and −4.9% in the plane and +2.1% along its normal", "values": {"electron_barrier_eV": 1.05, "hole_barrier_eV": 3.36, "work_of_separation_J_per_m2": 2.2, "shortest_distance_across_A": 2.0, "interface_dipole_eV": -0.93}, "standard_errors": {}, "definitions": {"electron_barrier_eV": "The substrate's conduction edge less the Fermi level.", "hole_barrier_eV": "The Fermi level less the substrate's valence edge.", "work_of_separation_J_per_m2": "The energy to part the interface into two relaxed slabs, with the film still strained.", "shortest_distance_across_A": "The shortest distance between an atom of the substrate and one of the film.", "interface_dipole_eV": "How far joining raises the film's levels against the substrate's, from where a common vacuum level puts them."}, "search": ["the learned potential PET-MAD, with D3's dispersion, relaxed 30 placings of 2 pairs of endings, and has a work of separation of 2.74 J/m² for this one, against its own bare slabs", "ZnGa₂O₄ ends, before relaxing and in one cell of its face, in GaO₂, Zn at 1.1 Å, Ga₂O₄ at 2.2 Å (the cut goes through a plane of Ga₂O₄, and leaves it partly filled, with GaO₂)", "Tc ends, before relaxing and in one cell of its face, in Tc, Tc at 0.8 Å, Tc at 2.4 Å"], "other_endings": ["with ZnGa₂O₄ ending in another arrangement of the same planes, the search's own cells rank 0.41 J/m² behind in the same DFT, and that pair was taken no further"], "bonding": "shortest distance across 2.00 Å (Tc–O, the film's atom first); contacts within 1.17 times their covalent radii and 0.7 Å of both atoms' shortest: Tc–O 14.4 per nm² at 2.00–2.26 Å, Tc–Ga 7.2 per nm² at 2.49–2.79 Å, Tc–Zn 2.9 per nm² at 2.62–2.66 Å", "structure": {"cell_A": [[5.885, 5.885, 0.0], [-5.885, 5.885, 0.0], [0.0, 0.0, 44.8]], "symbols": "O Ga O Zn O O Ga Ga O O Zn O O Ga Ga O O Zn O O Ga Ga O O Zn O O Ga Ga O O Zn O O Ga Ga O O Zn O O Ga Ga O O Zn O O Ga Ga O O Zn O O Ga Ga O O Zn O Ga O O Ga O Zn O O Ga Ga O O Zn O O Ga Ga O O Zn O O Ga Ga O O Zn O O Ga Ga O O Zn O O Ga Ga O O Zn O O Ga Ga O O Zn O O Ga Ga O O Zn O O Ga Ga O O Zn O Ga O Tc Tc Tc Tc Tc Tc Tc Tc Tc Tc Tc Tc Tc Tc Tc Tc Tc Tc Tc Tc Tc Tc Tc Tc Tc Tc Tc Tc Tc Tc Tc Tc Tc Tc Tc Tc Tc Tc Tc Tc Tc Tc Tc Tc Tc Tc Tc Tc Tc Tc Tc Tc Tc Tc Tc Tc Tc Tc Tc Tc", "substrate_atoms": 126, "positions_from_the_learned_potential_A": [[1.33, 3.34, 7.08], [-0.07, 4.23, 7.55], [-1.48, 5.25, 7.46], [2.41, 2.98, 8.54], [-0.05, 1.24, 9.39], [0.04, 4.49, 9.48], [-1.54, 5.88, 9.27], [-4.55, 5.91, 9.71], [2.82, 4.59, 9.62], [-3.04, 7.22, 9.48], [-0.01, 2.82, 10.55], [-4.29, 5.92, 11.59], [-1.64, 5.89, 11.43], [-2.92, 7.36, 11.58], [2.95, 4.43, 11.58], [-1.61, 8.83, 11.66], [1.62, 2.93, 11.66], [5.8, 5.88, 12.62], [2.94, 4.28, 13.56], [-2.94, 7.49, 13.56], [1.47, 2.94, 13.65], [-1.47, 8.83, 13.65], [0.0, 1.61, 13.75], [-0.0, 4.28, 13.75], [-2.94, 5.88, 14.69], [-1.34, 8.83, 15.64], [1.34, 2.94, 15.64], [-0.0, 4.41, 15.73], [0.0, 1.47, 15.73], [-4.55, 5.88, 15.83], [-1.34, 5.88, 15.83], [-2.94, 8.83, 16.77], [-0.0, 1.34, 17.72], [-0.0, 4.55, 17.72], [-1.47, 5.88, 17.81], [-4.41, 5.88, 17.81], [2.94, 4.55, 17.91], [-2.94, 7.22, 17.91], [0.0, 2.94, 18.85], [-4.28, 5.88, 19.8], [-1.61, 5.88, 19.8], [-2.94, 7.36, 19.89], [2.94, 4.41, 19.89], [-1.61, 8.83, 19.99], [1.61, 2.94, 19.99], [0.01, 11.72, 20.9], [2.97, 4.29, 21.89], [-2.92, 7.52, 21.88], [1.49, 2.96, 21.98], [-1.46, 8.87, 21.96], [0.01, 1.6, 22.01], [0.0, 4.25, 22.08], [-2.86, 5.89, 22.93], [-1.35, 8.87, 24.0], [1.3, 2.89, 24.0], [-0.11, 4.36, 24.06], [-0.06, 1.41, 23.91], [-4.49, 5.94, 24.14], [-1.31, 5.83, 24.05], [3.06, 3.14, 25.21], [0.07, 4.36, 26.09], [1.46, 5.79, 25.9], [0.02, 7.29, 25.86], [1.33, 9.23, 7.08], [-0.07, 10.11, 7.55], [4.41, 5.25, 7.46], [2.41, 8.87, 8.54], [-0.05, 7.13, 9.39], [0.04, 10.37, 9.48], [4.34, 5.88, 9.27], [1.34, 5.91, 9.71], [-3.06, 4.59, 9.62], [2.85, 7.22, 9.48], [-0.01, 8.7, 10.55], [1.6, 5.92, 11.59], [4.25, 5.89, 11.43], [2.97, 7.36, 11.58], [-2.93, 4.43, 11.58], [-1.61, 2.94, 11.66], [1.62, 8.81, 11.66], [-0.08, 5.88, 12.62], [-2.94, 4.28, 13.56], [2.94, 7.49, 13.56], [1.47, 8.83, 13.65], [-1.47, 2.94, 13.65], [-0.0, 7.49, 13.75], [-0.0, 10.16, 13.75], [2.94, 5.88, 14.69], [-1.34, 2.94, 15.64], [1.34, 8.83, 15.64], [-0.0, 10.3, 15.73], [0.0, 7.36, 15.73], [1.34, 5.88, 15.83], [4.55, 5.88, 15.83], [2.94, 8.83, 16.77], [0.0, 7.22, 17.72], [-0.0, 10.43, 17.72], [4.41, 5.88, 17.81], [1.47, 5.88, 17.81], [-2.94, 4.55, 17.91], [2.94, 7.22, 17.91], [0.0, 8.83, 18.85], [1.61, 5.88, 19.8], [4.28, 5.88, 19.8], [2.94, 7.36, 19.89], [-2.94, 4.41, 19.89], [-1.61, 2.94, 19.99], [1.61, 8.83, 19.99], [0.01, 5.86, 20.92], [-2.93, 4.27, 21.88], [2.96, 7.48, 21.89], [1.49, 8.82, 21.98], [-1.47, 2.94, 21.93], [-0.01, 7.51, 22.05], [0.03, 10.16, 22.11], [3.08, 5.88, 23.02], [-1.37, 2.86, 23.97], [1.36, 8.81, 23.98], [0.06, 10.27, 24.12], [-0.1, 7.3, 23.95], [1.36, 5.83, 24.07], [4.69, 5.82, 24.18], [-2.91, 3.02, 25.2], [0.68, 10.2, 26.27], [-4.08, 6.37, 25.91], [3.93, 7.29, 26.39], [1.18, 5.93, 37.72], [3.64, 5.43, 37.0], [2.17, 6.9, 35.45], [4.62, 6.41, 34.61], [1.19, 5.92, 32.99], [3.64, 5.43, 32.19], [2.16, 6.91, 30.61], [4.61, 6.39, 29.74], [1.27, 5.95, 28.39], [3.57, 5.47, 27.31], [-1.76, 8.87, 37.72], [0.69, 8.37, 37.0], [-0.77, 9.85, 35.45], [1.68, 9.36, 34.61], [-1.76, 8.86, 32.99], [0.69, 8.37, 32.2], [-0.77, 9.85, 30.56], [1.67, 9.36, 29.82], [-1.76, 8.93, 28.21], [0.72, 8.43, 27.39], [-0.78, 3.96, 37.72], [1.67, 3.47, 37.0], [0.21, 4.94, 35.45], [2.66, 4.45, 34.61], [-0.77, 3.96, 32.99], [1.68, 3.47, 32.2], [0.18, 4.93, 30.58], [2.67, 4.41, 29.78], [-0.77, 4.07, 28.13], [1.66, 3.44, 27.37], [-3.72, 6.91, 37.72], [-1.27, 6.41, 37.0], [-2.74, 7.88, 35.45], [-0.28, 7.39, 34.61], [-3.72, 6.9, 32.99], [-1.26, 6.41, 32.19], [-2.74, 7.87, 30.58], [-0.3, 7.41, 29.69], [-3.58, 6.96, 28.26], [-1.23, 6.42, 27.25], [3.14, 7.89, 37.72], [-0.29, 1.51, 37.0], [-1.76, 2.98, 35.45], [0.7, 2.49, 34.61], [3.15, 7.88, 32.99], [-0.29, 1.51, 32.18], [-1.76, 2.95, 30.55], [0.67, 2.5, 29.74], [3.15, 7.92, 28.23], [-0.26, 1.51, 27.45], [0.2, 10.83, 37.72], [-3.23, 4.45, 37.0], [-4.7, 5.92, 35.45], [-2.24, 5.43, 34.61], [0.21, 10.82, 32.99], [-3.22, 4.45, 32.18], [-4.7, 5.96, 30.56], [-2.24, 5.38, 29.78], [0.21, 10.82, 28.21], [-3.29, 4.44, 27.37]], "relaxed_positions_A": [[1.33, 3.34, 7.08], [-0.07, 4.23, 7.55], [-1.48, 5.25, 7.46], [2.41, 2.98, 8.54], [-0.05, 1.24, 9.39], [0.04, 4.49, 9.48], [-1.54, 5.88, 9.27], [-4.55, 5.91, 9.71], [2.82, 4.59, 9.62], [-3.04, 7.22, 9.48], [-0.01, 2.82, 10.55], [-4.29, 5.92, 11.59], [-1.64, 5.89, 11.43], [-2.92, 7.36, 11.58], [2.95, 4.43, 11.58], [-1.61, 8.83, 11.66], [1.62, 2.93, 11.66], [5.8, 5.88, 12.62], [2.94, 4.28, 13.56], [-2.94, 7.49, 13.56], [1.47, 2.94, 13.65], [-1.47, 8.83, 13.65], [0.0, 1.61, 13.75], [0.0, 4.28, 13.75], [-2.94, 5.88, 14.69], [-1.34, 8.83, 15.64], [1.34, 2.94, 15.64], [0.0, 4.41, 15.73], [0.0, 1.47, 15.73], [-4.55, 5.88, 15.83], [-1.34, 5.88, 15.83], [-2.94, 8.83, 16.77], [0.0, 1.34, 17.72], [0.0, 4.55, 17.72], [-1.47, 5.88, 17.81], [-4.41, 5.88, 17.81], [2.94, 4.55, 17.91], [-2.94, 7.22, 17.91], [0.0, 2.94, 18.85], [-4.28, 5.88, 19.8], [-1.61, 5.88, 19.8], [-2.94, 7.36, 19.89], [2.94, 4.41, 19.89], [-1.61, 8.83, 19.99], [1.61, 2.94, 19.99], [0.0, 11.73, 20.93], [2.95, 4.28, 21.88], [-2.93, 7.51, 21.87], [1.48, 2.95, 21.99], [-1.46, 8.87, 21.97], [-0.0, 1.59, 22.02], [-0.0, 4.24, 22.06], [-2.87, 5.88, 22.95], [-1.35, 8.85, 24.0], [1.31, 2.9, 23.98], [-0.11, 4.36, 24.08], [-0.07, 1.41, 23.93], [-4.5, 5.94, 24.12], [-1.3, 5.83, 24.04], [3.03, 3.17, 25.23], [0.12, 4.33, 26.08], [1.48, 5.78, 25.87], [0.03, 7.24, 25.9], [1.33, 9.23, 7.08], [-0.07, 10.11, 7.55], [4.41, 5.25, 7.46], [2.41, 8.87, 8.54], [-0.05, 7.13, 9.39], [0.04, 10.37, 9.48], [4.34, 5.88, 9.27], [1.34, 5.91, 9.71], [-3.06, 4.59, 9.62], [2.85, 7.22, 9.48], [-0.01, 8.7, 10.55], [1.6, 5.92, 11.59], [4.25, 5.89, 11.43], [2.97, 7.36, 11.58], [-2.93, 4.43, 11.58], [-1.61, 2.94, 11.66], [1.62, 8.81, 11.66], [-0.08, 5.88, 12.62], [-2.94, 4.28, 13.56], [2.94, 7.49, 13.56], [1.47, 8.83, 13.65], [-1.47, 2.94, 13.65], [0.0, 7.49, 13.75], [0.0, 10.16, 13.75], [2.94, 5.88, 14.69], [-1.34, 2.94, 15.64], [1.34, 8.83, 15.64], [0.0, 10.3, 15.73], [0.0, 7.36, 15.73], [1.34, 5.88, 15.83], [4.55, 5.88, 15.83], [2.94, 8.83, 16.77], [0.0, 7.22, 17.72], [0.0, 10.43, 17.72], [4.41, 5.88, 17.81], [1.47, 5.88, 17.81], [-2.94, 4.55, 17.91], [2.94, 7.22, 17.91], [0.0, 8.83, 18.85], [1.61, 5.88, 19.8], [4.28, 5.88, 19.8], [2.94, 7.36, 19.89], [-2.94, 4.41, 19.89], [-1.61, 2.94, 19.99], [1.61, 8.83, 19.99], [0.0, 5.86, 20.94], [-2.94, 4.26, 21.87], [2.95, 7.48, 21.88], [1.48, 8.82, 21.99], [-1.47, 2.94, 21.94], [-0.01, 7.51, 22.04], [0.03, 10.15, 22.1], [3.07, 5.88, 23.02], [-1.37, 2.88, 23.95], [1.36, 8.79, 23.97], [0.06, 10.27, 24.15], [-0.1, 7.3, 23.97], [1.35, 5.85, 24.03], [4.67, 5.81, 24.16], [-2.89, 3.01, 25.21], [0.63, 10.25, 26.24], [-4.15, 6.37, 25.9], [3.91, 7.33, 26.37], [1.19, 5.96, 37.69], [3.64, 5.47, 36.97], [2.17, 6.94, 35.41], [4.63, 6.45, 34.58], [1.19, 5.96, 32.96], [3.65, 5.47, 32.19], [2.17, 6.96, 30.59], [4.62, 6.45, 29.74], [1.27, 5.98, 28.38], [3.53, 5.52, 27.3], [-1.75, 8.91, 37.69], [0.7, 8.41, 36.97], [-0.77, 9.88, 35.41], [1.68, 9.39, 34.58], [-1.75, 8.9, 32.96], [0.7, 8.41, 32.18], [-0.75, 9.88, 30.56], [1.68, 9.39, 29.79], [-1.79, 8.94, 28.2], [0.74, 8.47, 27.37], [-0.77, 4.0, 37.69], [1.68, 3.51, 36.97], [0.21, 4.98, 35.41], [2.66, 4.49, 34.58], [-0.77, 4.0, 32.96], [1.68, 3.51, 32.19], [0.18, 4.97, 30.58], [2.69, 4.45, 29.76], [-0.78, 4.1, 28.14], [1.65, 3.48, 27.44], [-3.72, 6.94, 37.69], [-1.26, 6.45, 36.97], [-2.73, 7.92, 35.41], [-0.28, 7.43, 34.58], [-3.71, 6.94, 32.96], [-1.26, 6.45, 32.19], [-2.72, 7.93, 30.58], [-0.32, 7.44, 29.7], [-3.63, 6.97, 28.27], [-1.23, 6.48, 27.35], [3.15, 7.93, 37.69], [-0.28, 1.55, 36.97], [-1.75, 3.02, 35.41], [0.7, 2.53, 34.58], [3.15, 7.92, 32.96], [-0.28, 1.54, 32.19], [-1.73, 3.02, 30.55], [0.69, 2.53, 29.76], [3.16, 7.97, 28.23], [-0.27, 1.57, 27.41], [0.21, 10.87, 37.69], [-3.22, 4.49, 36.97], [-4.69, 5.96, 35.41], [-2.24, 5.47, 34.58], [0.21, 10.86, 32.96], [-3.23, 4.49, 32.19], [-4.71, 5.98, 30.54], [-2.24, 5.43, 29.78], [0.16, 10.87, 28.22], [-3.33, 4.46, 27.39]], "largest_force_eV_per_A": 0.074}, "notes_on_the_results": {"warnings": ["ZnGa₂O₄'s bare levels, and so the dipole, are those of its partly filled plane, and may be far from a real surface's. So may the line-up, where the crystals hardly bond.", "The joined cell has rearranged, moving an atom of O in ZnGa₂O₄ by 3.0 Å, and another search could end elsewhere.", "The crystals have begun to react or mix, and the values include that. These atoms have lost at least half of their shortest bonds to their own crystal, and are bonded to the other: 1 O of ZnGa₂O₄ (from Ga to Tc).", "Alone, the slab of ZnGa₂O₄ has rearranged, moving an atom of O by 2.9 Å. Its bare levels are that slab's, and the work is measured against it.", "The method joins the film to the table's slab again only where under 0.5 J/m² of work is left, so this joined cell is the search's own, and may not be the lowest. A lower one would have a higher work, and could have another line-up and dipole.", "The comparison with measurements had each search's own bare slabs and joined cell, so it doesn't test a work that is found this way."]}, "run_times": ["structure search with the learned potential PET-MAD and D3 (186 atoms): 644 s on 16 vCPUs (AMD EPYC).", "r²SCAN+rVV10 potentials and edges of a bulk crystal in our DFT code (14 atoms): 4 s on 16 vCPUs (AMD EPYC).", "HSE06 band edges of a bulk crystal in our DFT code (14 atoms): 18 s on 16 vCPUs (Intel Xeon).", "r²SCAN+rVV10 relaxation of a slab in our DFT code, 5 runs (60 to 186 atoms): 65 to 960 s each on 16 vCPUs (AMD EPYC, Intel Xeon).", "r²SCAN+rVV10 single point of a slab in our DFT code, 2 runs (186 atoms): 233 to 430 s each on 60 vCPUs (Intel Xeon).", "r²SCAN+rVV10 single point of a slab in our DFT code, 3 runs (60 to 126 atoms): 131 to 167 s each on 16 vCPUs (AMD EPYC, Intel Xeon).", "r²SCAN+rVV10 single point of the table's slab in our DFT code (126 atoms): 208 s on 16 vCPUs (Intel Xeon).", "HSE06 band edges of ZnGa₂O₄, at listed points and over the zone, in our DFT code (14 atoms): 19 s on 16 vCPUs (AMD EPYC)."]}